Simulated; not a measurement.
{"material": "P-3m1 BaMg₂Bi₂(10-11) on Pm-3m Ca₃PN(100)", "family": "junctions of semiconductors and insulators", "design": {"substrate": "Ca3PN", "film": "BaMg2Bi2", "fit": 1}, "method": "One abrupt interface between two stoichiometric slabs in vacuum, at 0 K, with the film strained to the substrate. Indices are on the axes of each space group's standard setting. Each crystal was relaxed beforehand in r²SCAN+rVV10 in VASP. The learned potential PET-MAD ranked its faces and endings, and with D3 chose the arrangement, and but for magnetic metals and some other magnets set the film's thinning and inner displacements and each slab's far face, which DFT holds as they are. r²SCAN+rVV10 in our DFT code (PAW, 480 eV, dipole correction) relaxed up to 6 Å on each side of the interface, and the same atoms of each slab alone, for up to three pairs of endings. The values are those of the pair with the highest work of separation less the cost of its two cuts, which is the potential's less what the bare slabs gain in DFT. Band edges are those of the unstrained bulk crystals in HSE06, plus any spin–orbit shift, lined up by the atoms' potentials in each slab's middle, and followed to the interface along any field there. The spin–orbit shifts of BaMg₂Bi₂ are HSE06's own, on that build. They're how far the whole zone's edges move, against the mean potential, when the coupling is turned on.", "check_against_measurements": {"summary": "The valence offsets were compared with published measurements on 103 pairs, whatever face was measured, and the conduction offsets on 40, many of them derived from measured gaps. They were 0.91 and 0.93 eV off (root mean square). Half of the valence offsets were within 0.38 eV, but 19 missed by over 1 eV, and the worst by 3.9 eV. Sorted afterwards, those with a face that is said to be made neutral by a partly filled plane, or with a warning of a field, did no better than predicting no change, and those with a gap of over 6 eV were about 1.2 eV off. The work and the dipole are unchecked. About a fifth of the library was added after this comparison: most of its magnets, ordered alloys and semimetals, every crystal of over 24 atoms, and those with Pr, Nd or a noble gas.", "properties": {"valence offset": {"bar": "missed, with a mean error in a change of 0.92 eV, against a bar of 0.35 and 1.76 for predicting no change", "least_change_taken_as_resolved": "0.95 eV"}, "conduction offset": {"bar": "missed, with a mean error in a change of 0.70 eV, against a bar of 0.35 and 1.42 for predicting no change", "least_change_taken_as_resolved": "0.95 eV"}}}, "warnings": ["Nothing tests how far the two crystals would react in time, or whether this interface could be grown. Other faces, endings or oxygen contents can give very different values."], "caution": "Some of these results are doubtful; see the notes after them.", "substrate": {"formula": "Ca3PN", "space_group": "Pm-3m", "lattice_lengths_A": [4.697, 4.697, 4.697], "face": "(100)", "cells_in_the_ending": 2, "outer_planes_before_relaxing": "Ca₂N, Ca₂P₂ at 2.3 Å", "on_the_relaxed_bare_face": "each element's outermost atom lies at a depth of 0.0 Å for Ca, 0.1 Å for N and 2.3 Å for P", "hse06_gap_eV": 1.62, "r2scan_rvv10_gap_without_spin_orbit_coupling_eV": 1.11, "spin_orbit_coupling_included": false, "bare_ionisation_energy_eV": 2.81, "bare_electron_affinity_eV": 1.2}, "film": {"formula": "BaMg2Bi2", "space_group": "P-3m1", "lattice_lengths_A": [4.86, 4.86, 8.248], "face": "(10-11)", "cells_in_the_ending": 1, "outer_planes_before_relaxing": "Mg, BaBi at 1.0 Å, Bi at 1.3 Å, Mg at 2.2 Å", "on_the_relaxed_bare_face": "each element's outermost atom lies at a depth of 0.0 Å for Mg, 0.3 Å for Bi and 0.7 Å for Ba", "note": "The lattice lengths are the unstrained crystal's, and the bare levels the strained film's.", "hse06_gap_eV": 0.49, "r2scan_rvv10_gap_without_spin_orbit_coupling_eV": 1.05, "spin_orbit_coupling_included": true, "bare_ionisation_energy_eV": 3.2, "bare_electron_affinity_eV": 2.71}, "fit": "2 cells of BaMg₂Bi₂(10-11) on 4 of Ca₃PN(100), with [1-210] along [001], in 88.3 Å² and 160 atoms; the film is strained by +1.5% and −3.4% in the plane and +0.5% along its normal", "values": {"valence_offset_eV": 0.39, "conduction_offset_eV": -0.74, "work_of_separation_J_per_m2": 1.03, "shortest_distance_across_A": 2.02, "interface_dipole_eV": 0.78, "alignment": "straddling (type I), with the lower conduction edge in BaMg₂Bi₂ and the higher valence edge in BaMg₂Bi₂"}, "standard_errors": {}, "definitions": {"valence_offset_eV": "The film's valence edge less the substrate's.", "conduction_offset_eV": "The film's conduction edge less the substrate's.", "work_of_separation_J_per_m2": "The energy to part the interface into two relaxed slabs, with the film still strained.", "shortest_distance_across_A": "The shortest distance between an atom of the substrate and one of the film.", "interface_dipole_eV": "How far joining raises the film's levels against the substrate's, from where a common vacuum level puts them."}, "search": ["the learned potential PET-MAD, with D3's dispersion, relaxed 32 placings of 2 pairs of endings, and has a work of separation of 1.10 J/m² for this one", "Ca₃PN(100) is made neutral by a partly filled outer plane, and ends, before relaxing and in 2 cells of its face, in Ca₂N, Ca₂P₂ at 2.3 Å", "BaMg₂Bi₂ ends, before relaxing and in one cell of its face, in Mg, BaBi at 1.0 Å, Bi at 1.3 Å, Mg at 2.2 Å"], "other_endings": ["in the same DFT with Ca₃PN ending in CaP, Ca₄N₂ at 2.3 Å, which ranks 0.33 J/m² behind: valence offset +0.83 eV, conduction offset −0.30 eV, dipole +0.60 eV and work of separation 0.76 J/m², with a bare ionisation energy of 3.43 eV for Ca₃PN and Mg–P nearest across (its joined cell's furthest atom, of Ca, moved 0.66 Å)"], "bonding": "shortest distance across 2.02 Å (Mg–N, the film's atom first); contacts within 1.17 times their covalent radii and 0.7 Å of both atoms' shortest: Mg–N 2.3 per nm² at 2.02 Å, Bi–Ca 4.5 per nm² at 3.23–3.44 Å", "structure": {"cell_A": [[0.0, 4.697, 0.0], [-18.79, 0.0, 0.0], [0.0, 0.0, 60.48]], "symbols": "Ca Ca N Ca P Ca P Ca Ca N Ca Ca N Ca P Ca P Ca Ca N Ca Ca N Ca P Ca P Ca Ca N Ca Ca N Ca P Ca P Ca Ca N Ca Ca N Ca P Ca P Ca Ca N Ca Ca N Ca P Ca P Ca Ca N Ca Ca N Ca P Ca P Ca Ca N Ca Ca N Ca P Ca P Ca Ca N Ca Ca N Ca P Ca P Ca Ca N Ca Ca N Ca P Ca P Ca Ca N Mg Bi Ba Bi Mg Mg Bi Ba Bi Mg Mg Bi Ba Bi Mg Mg Bi Ba Bi Mg Mg Bi Ba Bi Mg Mg Bi Ba Bi Mg Mg Bi Ba Bi Mg Mg Bi Ba Bi Mg Mg Bi Ba Bi Mg Mg Bi Ba Bi Mg Mg Bi Ba Bi Mg Mg Bi Ba Bi Mg", "substrate_atoms": 100, "positions_from_the_learned_potential_A": [[-0.34, 2.35, 7.76], [-3.04, 4.7, 7.3], [-2.44, 2.34, 7.39], [-3.01, 2.35, 9.59], [-18.61, 0.0, 9.57], [-6.71, 2.35, 9.58], [-4.73, 4.69, 9.87], [-0.01, 2.35, 11.68], [-2.28, 4.69, 11.85], [-2.36, 2.35, 11.89], [-4.7, 2.34, 12.16], [-7.08, 4.7, 11.87], [-7.02, 2.35, 11.85], [-2.35, 2.35, 14.23], [0.0, 0.0, 14.23], [-7.05, 2.35, 14.23], [-4.7, 0.0, 14.23], [0.0, 2.35, 16.58], [-2.35, 0.0, 16.58], [-2.35, 2.35, 16.58], [-4.7, 2.35, 16.58], [-7.05, 0.0, 16.58], [-7.05, 2.35, 16.58], [-2.35, 2.35, 18.93], [0.0, 0.0, 18.93], [-7.05, 2.35, 18.93], [-4.7, 0.0, 18.93], [0.0, 2.35, 21.28], [-2.35, 0.0, 21.28], [-2.35, 2.35, 21.28], [-4.7, 2.35, 21.28], [-7.05, 0.0, 21.28], [-7.05, 2.35, 21.28], [-2.35, 2.35, 23.62], [0.0, 0.0, 23.62], [-7.05, 2.35, 23.62], [-4.7, 0.0, 23.62], [-18.78, 2.3, 25.74], [-2.39, 4.66, 25.98], [-2.33, 2.31, 26.02], [-4.7, 2.42, 26.2], [-6.98, 0.11, 25.96], [-7.05, 2.46, 25.95], [-2.0, 2.18, 28.3], [-0.02, 4.5, 27.93], [-7.51, 2.65, 28.27], [-4.64, 0.26, 28.3], [-5.05, 2.89, 30.39], [-8.0, 0.48, 30.47], [-7.24, 2.85, 30.57], [-9.74, 2.35, 7.76], [-12.44, 4.7, 7.3], [-11.83, 2.34, 7.39], [-12.41, 2.35, 9.59], [-9.22, 0.0, 9.57], [-16.11, 2.35, 9.58], [-14.13, 4.69, 9.87], [-9.4, 2.35, 11.68], [-11.67, 4.69, 11.85], [-11.75, 2.35, 11.89], [-14.09, 2.34, 12.16], [-16.48, 4.7, 11.87], [-16.42, 2.35, 11.85], [-11.74, 2.35, 14.23], [-9.39, 0.0, 14.23], [-16.44, 2.35, 14.23], [-14.09, 0.0, 14.23], [-9.39, 2.35, 16.58], [-11.74, 0.0, 16.58], [-11.74, 2.35, 16.58], [-14.09, 2.35, 16.58], [-16.44, 0.0, 16.58], [-16.44, 2.35, 16.58], [-11.74, 2.35, 18.93], [-9.39, 0.0, 18.93], [-16.44, 2.35, 18.93], [-14.09, 0.0, 18.93], [-9.39, 2.35, 21.28], [-11.74, 0.0, 21.28], [-11.74, 2.35, 21.28], [-14.09, 2.35, 21.28], [-16.44, 0.0, 21.28], [-16.44, 2.35, 21.28], [-11.74, 2.35, 23.62], [-9.39, 0.0, 23.62], [-16.44, 2.35, 23.62], [-14.09, 0.0, 23.62], [-9.39, 2.4, 25.73], [-11.78, 0.03, 25.98], [-11.73, 2.38, 26.02], [-14.09, 2.29, 26.19], [-16.38, 4.59, 25.95], [-16.44, 2.24, 25.95], [-11.41, 2.51, 28.29], [-9.42, 0.2, 27.93], [-16.87, 2.03, 28.27], [-14.03, 4.46, 28.29], [-14.44, 1.78, 30.41], [-17.4, 4.2, 30.47], [-16.64, 1.84, 30.57], [-6.63, 1.17, 53.18], [-5.11, 3.51, 52.83], [-2.47, 1.16, 52.52], [-9.28, 1.17, 52.3], [-7.83, 3.52, 51.36], [-4.67, 3.51, 49.89], [-3.12, 1.16, 49.01], [-9.87, 1.17, 48.73], [-7.25, 3.52, 48.47], [-5.73, 1.16, 47.63], [-2.68, 1.17, 46.06], [-10.56, 1.16, 45.22], [-7.93, 3.51, 44.96], [-5.31, 1.17, 44.7], [-3.79, 3.51, 43.86], [-10.13, 1.17, 42.29], [-8.62, 3.51, 41.45], [-5.99, 1.17, 41.19], [-3.37, 3.52, 40.93], [-11.24, 3.51, 40.09], [-8.19, 3.51, 38.52], [-6.67, 1.16, 37.68], [-4.07, 3.52, 37.39], [-10.83, 3.46, 37.18], [-9.3, 1.1, 36.38], [-6.19, 1.07, 34.74], [-4.71, 3.5, 33.71], [-11.48, 3.38, 33.75], [-8.9, 0.83, 33.52], [-7.43, 3.05, 32.58], [-16.02, 3.51, 53.18], [-14.5, 1.16, 52.83], [-11.87, 3.51, 52.52], [-18.67, 3.52, 52.3], [-17.22, 1.17, 51.36], [-14.06, 1.16, 49.89], [-12.52, 3.51, 49.01], [-0.48, 3.51, 48.73], [-16.64, 1.17, 48.47], [-15.13, 3.51, 47.63], [-12.08, 3.51, 46.06], [-1.16, 3.51, 45.22], [-17.33, 1.17, 44.96], [-14.7, 3.52, 44.7], [-13.19, 1.16, 43.86], [-0.74, 3.51, 42.29], [-18.01, 1.16, 41.45], [-15.39, 3.51, 41.19], [-12.76, 1.17, 40.93], [-1.85, 1.16, 40.09], [-17.59, 1.17, 38.52], [-16.07, 3.51, 37.68], [-13.46, 1.15, 37.39], [-1.44, 1.22, 37.18], [-18.69, 3.58, 36.38], [-15.59, 3.6, 34.75], [-14.1, 1.17, 33.72], [-2.09, 1.29, 33.75], [-18.3, 3.86, 33.52], [-16.82, 1.63, 32.58]], "relaxed_positions_A": [[-0.34, 2.35, 7.76], [-3.04, 4.7, 7.3], [-2.44, 2.34, 7.39], [-3.01, 2.35, 9.59], [-18.61, 0.0, 9.57], [-6.71, 2.35, 9.58], [-4.73, 4.69, 9.87], [-0.01, 2.35, 11.68], [-2.28, 4.69, 11.85], [-2.36, 2.35, 11.89], [-4.7, 2.34, 12.16], [-7.08, 4.7, 11.87], [-7.02, 2.35, 11.85], [-2.35, 2.35, 14.23], [0.0, 0.0, 14.23], [-7.05, 2.35, 14.23], [-4.7, 0.0, 14.23], [0.0, 2.35, 16.58], [-2.35, 0.0, 16.58], [-2.35, 2.35, 16.58], [-4.7, 2.35, 16.58], [-7.05, 0.0, 16.58], [-7.05, 2.35, 16.58], [-2.35, 2.35, 18.93], [0.0, 0.0, 18.93], [-7.05, 2.35, 18.93], [-4.7, 0.0, 18.93], [0.0, 2.35, 21.28], [-2.35, 0.0, 21.28], [-2.35, 2.35, 21.28], [-4.7, 2.35, 21.28], [-7.05, 0.0, 21.28], [-7.05, 2.35, 21.28], [-2.35, 2.35, 23.62], [0.0, 0.0, 23.62], [-7.05, 2.35, 23.62], [-4.7, 0.0, 23.62], [-18.79, 2.31, 25.76], [-2.38, 4.67, 25.98], [-2.34, 2.32, 26.03], [-4.71, 2.41, 26.19], [-7.01, 0.1, 25.96], [-7.05, 2.46, 25.97], [-2.01, 2.19, 28.3], [-0.03, 4.51, 27.95], [-7.5, 2.63, 28.28], [-4.67, 0.32, 28.37], [-5.02, 2.88, 30.38], [-7.94, 0.46, 30.46], [-7.21, 2.85, 30.59], [-9.74, 2.35, 7.76], [-12.44, 4.7, 7.3], [-11.83, 2.34, 7.39], [-12.41, 2.35, 9.59], [-9.22, 0.0, 9.57], [-16.11, 2.35, 9.58], [-14.13, 4.69, 9.87], [-9.4, 2.35, 11.68], [-11.67, 4.69, 11.85], [-11.75, 2.35, 11.89], [-14.09, 2.34, 12.16], [-16.48, 4.7, 11.87], [-16.42, 2.35, 11.85], [-11.74, 2.35, 14.23], [-9.39, 0.0, 14.23], [-16.44, 2.35, 14.23], [-14.09, 0.0, 14.23], [-9.39, 2.35, 16.58], [-11.74, 0.0, 16.58], [-11.74, 2.35, 16.58], [-14.09, 2.35, 16.58], [-16.44, 0.0, 16.58], [-16.44, 2.35, 16.58], [-11.74, 2.35, 18.93], [-9.39, 0.0, 18.93], [-16.44, 2.35, 18.93], [-14.09, 0.0, 18.93], [-9.39, 2.35, 21.28], [-11.74, 0.0, 21.28], [-11.74, 2.35, 21.28], [-14.09, 2.35, 21.28], [-16.44, 0.0, 21.28], [-16.44, 2.35, 21.28], [-11.74, 2.35, 23.62], [-9.39, 0.0, 23.62], [-16.44, 2.35, 23.62], [-14.09, 0.0, 23.62], [-9.4, 2.39, 25.75], [-11.78, 0.03, 25.98], [-11.73, 2.38, 26.03], [-14.11, 2.29, 26.19], [-16.41, 4.59, 25.95], [-16.45, 2.24, 25.97], [-11.41, 2.51, 28.3], [-9.43, 0.19, 27.95], [-16.88, 2.07, 28.28], [-14.07, 4.37, 28.36], [-14.41, 1.8, 30.38], [-17.34, 4.23, 30.46], [-16.61, 1.84, 30.59], [-6.64, 1.17, 53.18], [-5.12, 3.52, 52.83], [-2.48, 1.17, 52.52], [-9.29, 1.17, 52.3], [-7.84, 3.52, 51.37], [-4.68, 3.52, 49.89], [-3.14, 1.17, 49.01], [-9.89, 1.17, 48.73], [-7.26, 3.52, 48.47], [-5.74, 1.17, 47.63], [-2.69, 1.17, 46.06], [-10.57, 1.16, 45.22], [-7.95, 3.52, 44.96], [-5.32, 1.17, 44.71], [-3.8, 3.52, 43.86], [-10.15, 1.17, 42.3], [-8.63, 3.51, 41.45], [-6.0, 1.17, 41.19], [-3.38, 3.52, 40.94], [-11.26, 3.52, 40.09], [-8.21, 3.52, 38.53], [-6.69, 1.16, 37.68], [-4.08, 3.53, 37.39], [-10.84, 3.46, 37.19], [-9.32, 1.1, 36.38], [-6.18, 1.07, 34.74], [-4.68, 3.48, 33.75], [-11.45, 3.4, 33.75], [-8.89, 0.83, 33.53], [-7.41, 3.05, 32.59], [-16.03, 3.52, 53.18], [-14.51, 1.17, 52.83], [-11.88, 3.52, 52.52], [-18.69, 3.52, 52.3], [-17.23, 1.17, 51.37], [-14.08, 1.17, 49.89], [-12.53, 3.52, 49.01], [-0.49, 3.52, 48.73], [-16.66, 1.17, 48.47], [-15.14, 3.52, 47.63], [-12.09, 3.52, 46.06], [-1.17, 3.51, 45.22], [-17.34, 1.17, 44.96], [-14.72, 3.52, 44.71], [-13.2, 1.17, 43.86], [-0.75, 3.52, 42.3], [-18.02, 1.16, 41.45], [-15.4, 3.52, 41.19], [-12.77, 1.17, 40.94], [-1.86, 1.17, 40.09], [-17.6, 1.17, 38.53], [-16.08, 3.51, 37.68], [-13.47, 1.15, 37.39], [-1.45, 1.22, 37.19], [-18.72, 3.58, 36.38], [-15.57, 3.61, 34.74], [-14.07, 1.2, 33.75], [-2.06, 1.28, 33.75], [-18.28, 3.85, 33.53], [-16.81, 1.64, 32.59]], "largest_force_eV_per_A": 0.063}, "notes_on_the_results": {"warnings": ["Ca₃PN's bare levels, and so the dipole, are those of its partly filled plane, and may be far from a real surface's. So may the line-up, where the crystals hardly bond.", "The comparison with measurements had no search of the whole zone, and took every spin–orbit shift from r²SCAN, so it doesn't test how the edges of BaMg₂Bi₂ are found here."]}, "run_times": ["structure search with the learned potential PET-MAD and D3 (160 atoms): 249 s on 16 vCPUs (AMD EPYC).", "r²SCAN+rVV10 potentials and edges of a bulk crystal in our DFT code, 2 runs (5 atoms): 4 s each on 16 vCPUs (AMD EPYC).", "HSE06 band edges of a bulk crystal in our DFT code, 2 runs (5 atoms): 7 to 9 s each on 16 vCPUs (AMD EPYC).", "r²SCAN+rVV10 relaxation of a slab in our DFT code, 5 runs (60 to 160 atoms): 155 to 1,862 s each on 16 vCPUs (Intel Xeon).", "r²SCAN+rVV10 single point of a slab in our DFT code, 5 runs (60 to 160 atoms): 119 to 740 s each on 16 vCPUs (Intel Xeon).", "HSE06 band edges of Ca₃PN, at listed points and over the zone, in our DFT code (5 atoms): 7 s on 16 vCPUs (AMD EPYC).", "HSE06 band edges of BaMg₂Bi₂, at listed points and over the zone, in our DFT code (5 atoms): 14 s on 16 vCPUs (Intel Xeon).", "HSE06 band edges of BaMg₂Bi₂ over the zone, without and with spin–orbit coupling, each started from r²SCAN, in our DFT code (5 atoms): 392 s on 16 vCPUs (Intel Xeon)."]}